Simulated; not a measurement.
{"series": "Pairs of an interstitial H with a defect on a site of Si in β-Si3N4, at the charge -1", "what_changes": "the partner", "about": "These values are gathered from the members' own records, and the series may have further members that aren't given here. A pair of members is compared in the methods that have both. The methods disagree on it if two put it in opposite orders, each by more than any stated margin, and it's otherwise too close to tell if one is within that margin. Signs are counted likewise. A percentage is null where the mean size is within the margin. Agreement between methods doesn't show that they're right.", "quantities": [{"quantity": "the relaxation volume with the Fermi level tied to the valence band's edge, in Å³", "methods_and_checks": ["Plane-wave PAW DFT, from supercells' stresses, with each method on its own lattice. Against measurements, and as a share of their mean size, HSE06 missed the volumes of 12 dopants in Si, Ge, GaAs and diamond by 20% on average, the pressure shifts of 16 levels in Si, Ge, GaAs and InP by 19%, and the traceless dipoles of 6 defects in Si and diamond by 26%, with every clear sign right. Most of those levels' shifts are largely the band's own. No other host was checked, and so no oxide or nitride."], "members": [{"member": "C on a site of Si", "HSE06": -3.1, "DD-r²SCAN": -3.0, "r²SCAN": -2.9}, {"member": "Ge on a site of Si", "HSE06": 5.9, "DD-r²SCAN": 5.7, "r²SCAN": 6.0}, {"member": "Mg on a site of Si", "HSE06": 10.9, "DD-r²SCAN": 10.6, "r²SCAN": 10.9}, {"member": "Ti on a site of Si", "HSE06": 9.6, "DD-r²SCAN": 9.6, "r²SCAN": 9.9}], "agreement": {"margin": 0.7, "all methods": {"on_each_member's_sign": {"agree": 4, "disagree": 0}, "on_each_pair's_order": {"agree": 6, "disagree": 0}}, "DD-r²SCAN against HSE06": {"on_each_member's_sign": {"agree": 4, "disagree": 0}, "on_each_pair's_order": {"agree": 6, "disagree": 0}, "mean_difference": -0.1, "mean_absolute_difference_as_percent_of_the_mean_size": 2.0, "mean_absolute_difference_in_changes_between_members_as_percent_of_their_mean_size": 3.1}, "r²SCAN against HSE06": {"on_each_member's_sign": {"agree": 4, "disagree": 0}, "on_each_pair's_order": {"agree": 6, "disagree": 0}, "mean_difference": 0.15, "mean_absolute_difference_as_percent_of_the_mean_size": 2.0, "mean_absolute_difference_in_changes_between_members_as_percent_of_their_mean_size": 2.2}}}]}